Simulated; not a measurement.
{"formula": "Y3CmS6", "space_group": "P2_1/m", "property": "magnetic ground state among collinear orders", "method": {"name": "r²SCAN", "program": "dft", "known_error": "On compounds of Ce, Yb and the actinides in our tests, it told rightly whether a magnet has a net moment or is an antiferromagnet in 29 of 41, and gave moments to 30 of 43 that have no magnetic order."}, "notes": ["The moments are spins alone, and a site's is that within a sphere whose radius is about 0.4 of its atom's shortest bond.", "The values with spin–orbit coupling rest on a further run, with no atom moved and the spins started along c. All the others leave it out.", "Nearly all the compounds of Cm from which the hull is built are copies of like elements' compounds, so a missing competing phase is likelier than usual.", "The gap in r²SCAN is typically 20 to 30% too narrow, by our tests."], "caution": "Some of these results are doubtful; see the notes after them.", "structure": {"cell": {"a": 11.057, "b": 3.974, "c": 11.326, "beta": 108.68}, "sites": [["Y", "2e", 0.0634, 0.25, 0.1679], ["Y", "2e", 0.3387, 0.25, 0.9148], ["Y", "2e", 0.8186, 0.25, 0.4972], ["Cm", "2e", 0.4533, 0.25, 0.3077], ["S", "2e", 0.0229, 0.25, 0.388], ["S", "2e", 0.1032, 0.25, 0.9388], ["S", "2e", 0.3866, 0.25, 0.5375], ["S", "2e", 0.5818, 0.25, 0.904], ["S", "2e", 0.6933, 0.25, 0.2491], ["S", "2e", 0.7597, 0.25, 0.7254]], "relaxed_in": "r²SCAN", "starting_structure": "a guess, made by putting other elements into another crystal's structure, with its cell estimated from like compounds, by learned potentials and a fit to DFT's volumes"}, "values": {"magnetic_order": "antiferromagnetic", "kind_of_order_is_decided_in_this_method": true, "net_moment_μB_per_formula_unit": 0.0, "site_moments_μB": {"Cm": [6.75, -6.75]}, "with_spin_orbit": {"sizes_of_spin_moments_μB": {"Cm": 6.58}}, "without_it_on_the_same_k_points": {"sizes_of_spin_moments_μB": {"Cm": 6.75}}, "list_of_orders": [{"order": "spins opposed in none of the Cm–Cm pairs at 3.97 Å, all at 4.59 Å, none at 7.63 Å and none at 10.41 Å", "energy_meV_per_magnetic_atom": -1.3}, {"order": "the ground state's order (spins opposed in none of the Cm–Cm pairs at 3.97 Å, all at 4.59 Å, all at 7.63 Å and all at 10.41 Å)", "energy_meV_per_magnetic_atom": -1.2}, {"order": "spins opposed in none of the Cm–Cm pairs at 3.97 Å, all at 4.59 Å, none at 7.63 Å and all at 10.41 Å", "energy_meV_per_magnetic_atom": -1.2}, {"order": "spins opposed in none of the Cm–Cm pairs at 3.97 Å, all at 4.59 Å, all at 7.63 Å and none at 10.41 Å", "energy_meV_per_magnetic_atom": -1.1}, {"order": "spins opposed in all of the Cm–Cm pairs at 3.97 Å, half at 4.59 Å, half at 7.63 Å and half at 10.41 Å", "energy_meV_per_magnetic_atom": -0.5}, {"order": "parallel spins", "energy_meV_per_magnetic_atom": 0}]}, "ground_state": {"method": "r²SCAN", "program": "dft", "energy_above_hull_meV_per_atom": 0}, "notes_on_the_results": {"notes": ["By their coarse meshes of k-points, the list's energies can be several meV off.", "Spins are parallel out to 3.97 Å, and opposed in all of the Cm–Cm pairs at 4.59 Å. The spins form alternating (001) layers, 4.1 to 6.6 Å apart.", "This is the lowest state found from nine collinear starts. The list's distances and energies, per Cm, are from rougher runs with fewer k-points, on the structure relaxed from parallel spins. With the full k-points, and relaxed only where that promised a gain, this state lies 1.3 meV per Cm below parallel spins. Relaxing this order promised next to no gain, so its structure is the one to which the parallel start relaxed. The order that is lowest in the list has no final run to set against this one, so the pattern of the opposed spins is in doubt. The list leaves out further states, from 0.0 up."]}}